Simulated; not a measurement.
{"material": "Fm-3m Mg₂Ge(110) on R-3m KPrO₂(10-14)", "family": "junctions of semiconductors and insulators", "design": {"substrate": "KPrO2", "film": "Mg2Ge", "fit": 1}, "method": "One abrupt interface between two stoichiometric slabs in vacuum, at 0 K, with the film strained to the substrate. Indices are on the axes of each space group's standard setting. Each crystal was relaxed beforehand in r²SCAN+rVV10 in VASP. The learned potential PET-MAD ranked its faces and endings, and with D3 chose the arrangement, and but for magnetic metals and some other magnets set the film's thinning and inner displacements and each slab's far face, which DFT holds as they are. r²SCAN+rVV10 in our DFT code (PAW, 480 eV, dipole correction) relaxed up to 6 Å on each side of the interface, and the same atoms of each slab alone, for up to three pairs of endings. The values are those of the pair with the highest work of separation less the cost of its two cuts, which is the potential's less what the bare slabs gain in DFT. Band edges are those of the unstrained bulk crystals in HSE06, plus any spin–orbit shift from r²SCAN in VASP, lined up by the atoms' potentials in each slab's middle, and followed to the interface along any field there.", "check_against_measurements": {"summary": "The valence offsets were compared with published measurements on 103 pairs, whatever face was measured, and the conduction offsets on 40, many of them derived from measured gaps. They were 0.91 and 0.93 eV off (root mean square). Half of the valence offsets were within 0.38 eV, but 19 missed by over 1 eV, and the worst by 3.9 eV. Sorted afterwards, those with a face that is said to be made neutral by a partly filled plane, or with a warning of a field, did no better than predicting no change, and those with a gap of over 6 eV were about 1.2 eV off. The work and the dipole are unchecked. About a fifth of the library was added after this comparison: most of its magnets, ordered alloys and semimetals, every crystal of over 24 atoms, and those with Pr, Nd or a noble gas.", "properties": {"valence offset": {"bar": "missed, with a mean error in a change of 0.92 eV, against a bar of 0.35 and 1.76 for predicting no change", "least_change_taken_as_resolved": "0.95 eV"}, "conduction offset": {"bar": "missed, with a mean error in a change of 0.70 eV, against a bar of 0.35 and 1.42 for predicting no change", "least_change_taken_as_resolved": "0.95 eV"}}}, "known_limit": "Our DFT code often warns that a k-mesh, which is shifted off Γ, lacks the crystal's symmetry. For 107 bulk crystals with that warning, the HSE06 gaps were within 0.1 eV of VASP's. Its effect on the slabs is untested.", "warnings": ["The 4f electrons of Pr are held in the core, as for a trivalent atom, by pslibrary's PAW files with an added f projector that was set by agreement with VASP.", "In real KPrO₂, 4f levels can lie inside this gap, which may then be narrower by over 1 eV, with a higher valence edge, and neither code has them.", "Nothing tests how far the two crystals would react in time, or whether this interface could be grown. Other faces, endings or oxygen contents can give very different values."], "caution": "Some of these results are doubtful; see the notes after them.", "substrate": {"formula": "KPrO2", "space_group": "R-3m", "lattice_lengths_A": [3.647, 3.647, 18.618], "face": "(10-14)", "cells_in_the_ending": 1, "outer_planes_before_relaxing": "KPrO, O at 0.4 Å, KPrO at 2.7 Å, O at 3.0 Å", "on_the_relaxed_bare_face": "each element's outermost atom lies at a depth of 0.0 Å for K, 0.1 Å for O and 0.2 Å for Pr", "hse06_gap_eV": 5.02, "r2scan_rvv10_gap_without_spin_orbit_coupling_eV": 4.01, "spin_orbit_coupling_included": true, "bare_ionisation_energy_eV": 4.92, "bare_electron_affinity_eV": -0.1}, "film": {"formula": "Mg2Ge", "space_group": "Fm-3m", "lattice_lengths_A": [6.343, 6.343, 6.343], "face": "(110)", "cells_in_the_ending": 1, "outer_planes_before_relaxing": "Mg₂Ge, Mg₂Ge at 2.2 Å", "on_the_relaxed_bare_face": "each element's outermost atom lies at a depth of 0.0 Å for Ge and 0.1 Å for Mg", "note": "The lattice lengths are the unstrained crystal's, and the bare levels the strained film's.", "hse06_gap_eV": 0.42, "r2scan_rvv10_gap_without_spin_orbit_coupling_eV": 0.39, "spin_orbit_coupling_included": true, "bare_ionisation_energy_eV": 4.07, "bare_electron_affinity_eV": 3.65}, "fit": "3 cells of Mg₂Ge(110) on 3 of KPrO₂(10-14), with [1-1-2] along [20-2-1], in 82.1 Å² and 174 atoms; the film is strained by −0.4% and −3.5% in the plane and +1.1% along its normal", "values": {"valence_offset_eV": 3.49, "conduction_offset_eV": -1.12, "work_of_separation_J_per_m2": 0.85, "shortest_distance_across_A": 1.96, "interface_dipole_eV": 2.64, "alignment": "straddling (type I), with the lower conduction edge in Mg₂Ge and the higher valence edge in Mg₂Ge"}, "standard_errors": {}, "definitions": {"valence_offset_eV": "The film's valence edge less the substrate's.", "conduction_offset_eV": "The film's conduction edge less the substrate's.", "work_of_separation_J_per_m2": "The energy to part the interface into two relaxed slabs, with the film still strained.", "shortest_distance_across_A": "The shortest distance between an atom of the substrate and one of the film.", "interface_dipole_eV": "How far joining raises the film's levels against the substrate's, from where a common vacuum level puts them."}, "search": ["the learned potential PET-MAD, with D3's dispersion, relaxed 32 placings, and has a work of separation of 0.90 J/m² for this one", "KPrO₂ ends, before relaxing and in one cell of its face, in KPrO, O at 0.4 Å, KPrO at 2.7 Å, O at 3.0 Å", "Mg₂Ge ends, before relaxing and in one cell of its face, in Mg₂Ge, Mg₂Ge at 2.2 Å", "the potential has no spin, and was given La in place of Pr"], "other_endings": [], "bonding": "shortest distance across 1.96 Å (Mg–O, the film's atom first); contacts within 1.17 times their covalent radii and 0.7 Å of both atoms' shortest: Mg–O 3.7 per nm² at 1.96–2.03 Å, Ge–Pr 2.4 per nm² at 3.32–3.54 Å, Mg–K 3.7 per nm² at 3.40–3.93 Å, Ge–K 1.2 per nm² at 3.49 Å, Mg–Pr 1.2 per nm² at 3.68 Å", "structure": {"cell_A": [[0.0, 7.5, 0.0], [-10.941, 0.0, 0.0], [0.0, 0.0, 53.76]], "symbols": "O K Pr O O K Pr O O K Pr O O K Pr O O K Pr O O K Pr O O K Pr O O K Pr O O K Pr O O K Pr O O K Pr O O K Pr O O K Pr O O K Pr O O K Pr O O K Pr O O K Pr O O K Pr O O K Pr O O K Pr O O K Pr O Mg Mg Ge Mg Mg Ge Mg Mg Ge Mg Mg Ge Mg Mg Ge Mg Mg Ge Mg Mg Ge Mg Mg Ge Mg Mg Ge Mg Mg Ge Mg Mg Ge Mg Mg Ge Mg Mg Ge Mg Mg Ge Mg Mg Ge Mg Mg Ge Mg Mg Ge Mg Mg Ge Mg Mg Ge Mg Mg Ge Mg Mg Ge Mg Mg Ge Mg Mg Ge Mg Mg Ge Mg Mg Ge Mg Mg Ge Mg Mg Ge Mg Mg Ge Mg Mg Ge Mg Mg Ge", "substrate_atoms": 84, "positions_from_the_learned_potential_A": [[-5.47, 6.49, 7.22], [-3.64, 4.32, 7.11], [-3.65, 0.46, 7.29], [-5.47, 2.13, 7.48], [-3.65, 0.75, 9.64], [-5.47, 6.09, 9.9], [-5.47, 2.38, 9.84], [-3.65, 3.95, 10.09], [-5.47, 2.56, 12.34], [-3.65, 0.41, 12.53], [-3.65, 4.16, 12.53], [-5.47, 5.75, 12.72], [-3.65, 4.33, 14.95], [-5.47, 2.18, 15.14], [-5.47, 5.93, 15.14], [-3.65, 0.03, 15.33], [-5.47, 6.11, 17.57], [-3.65, 3.95, 17.76], [-3.65, 0.2, 17.76], [-5.47, 1.8, 17.94], [-3.63, 0.38, 20.22], [-5.44, 5.73, 20.32], [-5.49, 2.0, 20.44], [-3.68, 3.52, 20.74], [-5.55, 2.14, 22.74], [-7.3, 0.11, 23.27], [-7.36, 3.63, 23.25], [-5.29, 4.19, 24.78], [-1.83, 6.49, 7.22], [-10.94, 4.32, 7.11], [-0.0, 0.46, 7.29], [-1.82, 2.13, 7.48], [-10.94, 0.75, 9.64], [-1.82, 6.09, 9.9], [-1.83, 2.38, 9.84], [-0.0, 3.95, 10.09], [-1.82, 2.56, 12.34], [-0.0, 0.41, 12.53], [-0.0, 4.16, 12.53], [-1.82, 5.75, 12.72], [-0.0, 4.33, 14.95], [-1.82, 2.18, 15.14], [-1.82, 5.93, 15.14], [-0.0, 0.03, 15.33], [-1.82, 6.11, 17.57], [-0.0, 3.95, 17.76], [-0.0, 0.2, 17.76], [-1.82, 1.8, 17.94], [-10.92, 0.43, 20.19], [-1.83, 5.71, 20.33], [-1.81, 1.97, 20.43], [-10.94, 3.63, 20.68], [-1.73, 2.11, 22.88], [-3.38, 7.38, 23.1], [-3.57, 3.5, 23.21], [-1.98, 5.13, 22.8], [-9.12, 6.49, 7.22], [-7.29, 4.32, 7.11], [-7.3, 0.46, 7.29], [-9.12, 2.13, 7.48], [-7.29, 0.75, 9.64], [-9.12, 6.09, 9.9], [-9.12, 2.38, 9.84], [-7.29, 3.95, 10.09], [-9.12, 2.56, 12.34], [-7.29, 0.41, 12.53], [-7.29, 4.16, 12.53], [-9.12, 5.75, 12.72], [-7.29, 4.33, 14.95], [-9.12, 2.18, 15.14], [-9.12, 5.93, 15.14], [-7.29, 0.03, 15.33], [-9.12, 6.11, 17.57], [-7.29, 3.95, 17.76], [-7.29, 0.2, 17.76], [-9.12, 1.8, 17.94], [-7.31, 0.37, 20.22], [-9.12, 5.81, 20.46], [-9.12, 2.04, 20.42], [-7.29, 3.73, 20.82], [-9.12, 2.27, 22.74], [-10.8, 0.23, 23.59], [-0.08, 3.91, 23.07], [-9.05, 5.38, 23.76], [-9.64, 1.41, 46.55], [-0.35, 6.53, 46.54], [-1.35, 1.47, 46.65], [-2.25, 0.25, 44.37], [-0.45, 2.69, 44.37], [-1.35, 5.22, 44.38], [-9.56, 1.48, 42.08], [-0.44, 6.46, 42.08], [-1.35, 1.47, 42.08], [-2.27, 0.23, 39.81], [-0.44, 2.71, 39.81], [-1.35, 5.22, 39.81], [-9.56, 1.48, 37.54], [-0.44, 6.46, 37.54], [-1.35, 1.47, 37.54], [-2.27, 0.23, 35.28], [-0.44, 2.71, 35.28], [-1.35, 5.22, 35.28], [-9.56, 1.48, 33.01], [-0.44, 6.46, 33.01], [-1.35, 1.47, 33.01], [-2.26, 0.22, 30.75], [-0.44, 2.73, 30.76], [-1.34, 5.23, 30.75], [-9.57, 1.42, 28.55], [-0.37, 6.32, 28.37], [-1.36, 1.47, 28.52], [-2.4, 0.07, 26.59], [-0.29, 2.95, 26.63], [-1.4, 5.22, 26.04], [-2.34, 3.91, 46.55], [-4.0, 1.53, 46.54], [-5.0, 3.97, 46.65], [-5.9, 2.75, 44.37], [-4.1, 5.19, 44.37], [-5.0, 0.22, 44.38], [-2.27, 3.98, 42.08], [-4.08, 1.46, 42.08], [-5.0, 3.97, 42.08], [-5.91, 2.73, 39.81], [-4.08, 5.21, 39.81], [-5.0, 0.22, 39.81], [-2.27, 3.98, 37.54], [-4.08, 1.46, 37.54], [-5.0, 3.97, 37.54], [-5.91, 2.73, 35.28], [-4.08, 5.21, 35.28], [-5.0, 0.22, 35.28], [-2.27, 3.98, 33.01], [-4.08, 1.46, 33.01], [-5.0, 3.97, 33.01], [-5.94, 2.76, 30.75], [-4.08, 5.21, 30.76], [-4.99, 0.24, 30.79], [-2.36, 4.08, 28.41], [-4.16, 1.51, 28.52], [-5.03, 4.0, 28.5], [-5.82, 2.86, 26.14], [-4.34, 5.3, 26.09], [-4.96, 0.34, 26.19], [-5.99, 6.41, 46.55], [-7.65, 4.03, 46.54], [-8.64, 6.47, 46.65], [-9.54, 5.25, 44.37], [-7.74, 0.19, 44.37], [-8.65, 2.72, 44.38], [-5.91, 6.48, 42.08], [-7.73, 3.96, 42.08], [-8.64, 6.47, 42.08], [-9.56, 5.23, 39.81], [-7.73, 0.21, 39.81], [-8.64, 2.72, 39.81], [-5.91, 6.48, 37.54], [-7.73, 3.96, 37.54], [-8.64, 6.47, 37.54], [-9.56, 5.23, 35.28], [-7.73, 0.21, 35.28], [-8.64, 2.72, 35.28], [-5.91, 6.48, 33.01], [-7.73, 3.96, 33.01], [-8.64, 6.47, 33.01], [-9.55, 5.22, 30.74], [-7.71, 0.2, 30.74], [-8.65, 2.71, 30.77], [-5.82, 6.48, 28.53], [-7.77, 3.88, 28.41], [-8.63, 6.4, 28.42], [-9.38, 5.25, 25.74], [-7.51, 0.44, 26.66], [-8.67, 2.65, 26.14]], "relaxed_positions_A": [[-5.47, 6.49, 7.22], [-3.64, 4.32, 7.11], [-3.65, 0.46, 7.29], [-5.47, 2.13, 7.48], [-3.65, 0.75, 9.64], [-5.47, 6.09, 9.9], [-5.47, 2.38, 9.84], [-3.65, 3.95, 10.09], [-5.47, 2.56, 12.34], [-3.65, 0.41, 12.53], [-3.65, 4.16, 12.53], [-5.47, 5.75, 12.72], [-3.65, 4.33, 14.95], [-5.47, 2.18, 15.14], [-5.47, 5.93, 15.14], [-3.65, 0.03, 15.33], [-5.47, 6.11, 17.57], [-3.65, 3.95, 17.76], [-3.65, 0.2, 17.76], [-5.47, 1.8, 17.94], [-3.65, 0.36, 20.19], [-5.44, 5.71, 20.3], [-5.49, 1.96, 20.42], [-3.69, 3.5, 20.7], [-5.56, 2.05, 22.71], [-7.32, 0.07, 23.21], [-7.37, 3.56, 23.19], [-5.28, 4.18, 24.71], [-1.83, 6.49, 7.22], [-10.94, 4.32, 7.11], [-0.0, 0.46, 7.29], [-1.82, 2.13, 7.48], [-10.94, 0.75, 9.64], [-1.82, 6.09, 9.9], [-1.83, 2.38, 9.84], [-0.0, 3.95, 10.09], [-1.82, 2.56, 12.34], [0.0, 0.41, 12.53], [0.0, 4.16, 12.53], [-1.82, 5.75, 12.72], [0.0, 4.33, 14.95], [-1.82, 2.18, 15.14], [-1.82, 5.93, 15.14], [0.0, 0.03, 15.33], [-1.82, 6.11, 17.57], [0.0, 3.95, 17.76], [0.0, 0.2, 17.76], [-1.82, 1.8, 17.94], [-10.92, 0.4, 20.17], [-1.85, 5.68, 20.31], [-1.81, 1.94, 20.4], [-10.94, 3.6, 20.63], [-1.73, 2.05, 22.84], [-3.39, 7.36, 23.08], [-3.56, 3.46, 23.13], [-1.99, 5.11, 22.75], [-9.12, 6.49, 7.22], [-7.29, 4.32, 7.11], [-7.3, 0.46, 7.29], [-9.12, 2.13, 7.48], [-7.29, 0.75, 9.64], [-9.12, 6.09, 9.9], [-9.12, 2.38, 9.84], [-7.29, 3.95, 10.09], [-9.12, 2.56, 12.34], [-7.29, 0.41, 12.53], [-7.29, 4.16, 12.53], [-9.12, 5.75, 12.72], [-7.29, 4.33, 14.95], [-9.12, 2.18, 15.14], [-9.12, 5.93, 15.14], [-7.29, 0.03, 15.33], [-9.12, 6.11, 17.57], [-7.29, 3.95, 17.76], [-7.29, 0.2, 17.76], [-9.12, 1.8, 17.94], [-7.31, 0.34, 20.19], [-9.13, 5.78, 20.45], [-9.12, 2.0, 20.39], [-7.29, 3.67, 20.77], [-9.12, 2.17, 22.71], [-10.82, 0.17, 23.5], [-0.09, 3.85, 23.0], [-9.09, 5.31, 23.66], [-9.63, 1.4, 46.54], [-0.34, 6.52, 46.54], [-1.34, 1.46, 46.65], [-2.24, 0.24, 44.36], [-0.44, 2.68, 44.36], [-1.34, 5.21, 44.38], [-9.55, 1.47, 42.07], [-0.42, 6.44, 42.07], [-1.34, 1.46, 42.07], [-2.25, 0.22, 39.81], [-0.42, 2.7, 39.8], [-1.34, 5.21, 39.8], [-9.55, 1.47, 37.54], [-0.42, 6.44, 37.54], [-1.34, 1.46, 37.54], [-2.25, 0.22, 35.27], [-0.42, 2.7, 35.27], [-1.34, 5.21, 35.27], [-9.55, 1.47, 33.01], [-0.42, 6.44, 33.01], [-1.34, 1.46, 33.01], [-2.25, 0.21, 30.74], [-0.43, 2.71, 30.75], [-1.33, 5.21, 30.72], [-9.55, 1.41, 28.53], [-0.35, 6.32, 28.35], [-1.35, 1.45, 28.5], [-2.39, 0.06, 26.52], [-0.31, 2.89, 26.55], [-1.39, 5.2, 26.0], [-2.33, 3.9, 46.54], [-3.99, 1.52, 46.54], [-4.98, 3.96, 46.65], [-5.88, 2.74, 44.36], [-4.09, 5.18, 44.36], [-4.99, 0.21, 44.38], [-2.25, 3.97, 42.07], [-4.07, 1.44, 42.07], [-4.99, 3.96, 42.07], [-5.9, 2.72, 39.81], [-4.07, 5.2, 39.8], [-4.99, 0.21, 39.8], [-2.25, 3.97, 37.54], [-4.07, 1.44, 37.54], [-4.99, 3.96, 37.54], [-5.9, 2.72, 35.27], [-4.07, 5.2, 35.27], [-4.99, 0.21, 35.27], [-2.25, 3.97, 33.01], [-4.07, 1.44, 33.01], [-4.99, 3.96, 33.01], [-5.92, 2.75, 30.74], [-4.07, 5.19, 30.75], [-4.98, 0.22, 30.77], [-2.34, 4.06, 28.4], [-4.14, 1.5, 28.5], [-5.02, 3.98, 28.46], [-5.82, 2.84, 26.07], [-4.33, 5.27, 26.04], [-4.96, 0.32, 26.17], [-5.98, 6.4, 46.54], [-7.64, 4.02, 46.54], [-8.63, 6.46, 46.65], [-9.53, 5.24, 44.36], [-7.73, 0.18, 44.36], [-8.63, 2.71, 44.38], [-5.9, 6.47, 42.07], [-7.72, 3.94, 42.07], [-8.63, 6.46, 42.07], [-9.55, 5.22, 39.81], [-7.72, 0.2, 39.8], [-8.63, 2.71, 39.8], [-5.9, 6.47, 37.54], [-7.72, 3.94, 37.54], [-8.63, 6.46, 37.54], [-9.55, 5.22, 35.27], [-7.72, 0.2, 35.27], [-8.63, 2.71, 35.27], [-5.9, 6.47, 33.01], [-7.72, 3.94, 33.01], [-8.63, 6.46, 33.01], [-9.54, 5.22, 30.73], [-7.69, 0.19, 30.74], [-8.64, 2.7, 30.74], [-5.82, 6.47, 28.51], [-7.74, 3.88, 28.39], [-8.61, 6.39, 28.39], [-9.41, 5.21, 25.66], [-7.52, 0.4, 26.59], [-8.66, 2.64, 26.11]], "largest_force_eV_per_A": 0.025}, "notes_on_the_results": {"warnings": ["The joined cell has rearranged, moving an atom of O in KPrO₂ by 1.9 Å, and another search could end elsewhere."]}, "run_times": ["structure search with the learned potential PET-MAD and D3 (174 atoms): 169 s on 16 vCPUs (Intel Xeon).", "r²SCAN+rVV10 potentials and edges of a bulk crystal in our DFT code, 2 runs (3 to 4 atoms): 4 to 7 s each on 16 vCPUs (AMD EPYC).", "HSE06 band edges of a bulk crystal in our DFT code (4 atoms): 38 s on 16 vCPUs (AMD EPYC).", "HSE06 band edges of a bulk crystal in our DFT code (3 atoms): 9 s on 16 vCPUs (AMD EPYC).", "r²SCAN+rVV10 relaxation of a slab in our DFT code, 3 runs (84 to 174 atoms): 103 to 829 s each on 16 vCPUs (AMD EPYC).", "r²SCAN+rVV10 single point of a slab in our DFT code, 3 runs (84 to 174 atoms): 52 to 485 s each on 16 vCPUs (AMD EPYC, Intel Xeon)."]}